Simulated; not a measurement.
{"series": "On the (100) face of a rock-salt oxide, CCl₄ hands one Cl to a metal atom, while the rest of it bonds to an O atom", "what_changes": "the compound", "about": "These values are gathered from the members' own records, and the series may have further members that aren't given here. A pair of members is compared in the methods that have both. The methods disagree on it if two put it in opposite orders, each by more than any stated margin, and it's otherwise too close to tell if one is within that margin. Signs are counted likewise. A percentage is null where the mean size is within the margin. Agreement between methods doesn't show that they're right.", "quantities": [{"quantity": "the reaction energy, in eV", "methods_and_checks": ["A model of a step in thermal atomic layer etching. Materials and reagents are varied systematically, so this pair needn't be a known or workable etch. A star marks what is bound to the surface. Each gas is the one written molecule, though some would condense or form dimers, as those of Al and Ga do strongly. Plane-wave PAW DFT on slabs in the DFT code, with no zero-point terms. A learned potential proposed the structures, r²SCAN+rVV10 converged them, and any other method is a single point on those. This sort of step hasn't been checked against measurements on surfaces. RPBE has no dispersion term, so can put a state that dispersion binds, as it does a large adsorbed molecule, far too high. The methods' agreement is therefore also counted without it. A search with twice the effort and another seed led DFT to a highest saddle or a product over 0.1 eV lower in 8 of 28 repeated cases (by up to 1.19 eV), and to another sort of outcome in 3. On bare oxides alone, it found a lower one in 4 of 7. Products in which the halogen has also taken the site of one of the surface's O weren't sought, so the series leave out the few that turned up. "], "members": [{"member": "CaO", "note": "O* + CCl₄ → O–CCl₃* + Cl*.", "r²SCAN+rVV10": -2.93, "HSE06-D3(BJ)": -3.15, "rev-vdW-DF2": -2.59, "RPBE": -1.93, "ωB97M-V": -2.76}, {"member": "MgO", "note": "O* + CCl₄ → O–CCl₃* + Cl*. The ligand lands beside the reacting atom. The gap all but closes on the way. Its own record lists a doubt.", "r²SCAN+rVV10": -1.5, "HSE06-D3(BJ)": -1.73, "rev-vdW-DF2": -1.21, "RPBE": -0.36}, {"member": "NiO", "note": "No reliable value was found."}], "agreement": {"margin": 0.03, "all methods but RPBE": {"on_each_member's_sign": {"agree": 2, "disagree": 0}, "on_each_pair's_order": {"agree": 1, "disagree": 0}}, "all methods": {"on_each_member's_sign": {"agree": 2, "disagree": 0}, "on_each_pair's_order": {"agree": 1, "disagree": 0}}, "HSE06-D3(BJ) against r²SCAN+rVV10": {"on_each_member's_sign": {"agree": 2, "disagree": 0}, "on_each_pair's_order": {"agree": 1, "disagree": 0}, "mean_difference": -0.225, "mean_absolute_difference_as_percent_of_the_mean_size": 10.2, "mean_absolute_difference_in_changes_between_members_as_percent_of_their_mean_size": 0.7}, "rev-vdW-DF2 against r²SCAN+rVV10": {"on_each_member's_sign": {"agree": 2, "disagree": 0}, "on_each_pair's_order": {"agree": 1, "disagree": 0}, "mean_difference": 0.315, "mean_absolute_difference_as_percent_of_the_mean_size": 14.2, "mean_absolute_difference_in_changes_between_members_as_percent_of_their_mean_size": 3.5}, "RPBE against r²SCAN+rVV10": {"on_each_member's_sign": {"agree": 2, "disagree": 0}, "on_each_pair's_order": {"agree": 1, "disagree": 0}, "mean_difference": 1.07, "mean_absolute_difference_as_percent_of_the_mean_size": 48.3, "mean_absolute_difference_in_changes_between_members_as_percent_of_their_mean_size": 9.8}}}, {"quantity": "the adsorption energy, in eV", "methods_and_checks": ["A model of a step in thermal atomic layer etching. Materials and reagents are varied systematically, so this pair needn't be a known or workable etch. A star marks what is bound to the surface. Each gas is the one written molecule, though some would condense or form dimers, as those of Al and Ga do strongly. Plane-wave PAW DFT on slabs in the DFT code, with no zero-point terms. A learned potential proposed the structures, r²SCAN+rVV10 converged them, and any other method is a single point on those. This sort of step hasn't been checked against measurements on surfaces. RPBE has no dispersion term, so can put a state that dispersion binds, as it does a large adsorbed molecule, far too high. The methods' agreement is therefore also counted without it. A search with twice the effort and another seed led DFT to a highest saddle or a product over 0.1 eV lower in 8 of 28 repeated cases (by up to 1.19 eV), and to another sort of outcome in 3. On bare oxides alone, it found a lower one in 4 of 7. Products in which the halogen has also taken the site of one of the surface's O weren't sought, so the series leave out the few that turned up. "], "members": [{"member": "MgO", "note": "O* + CCl₄ → O–CCl₃* + Cl*. The ligand lands beside the reacting atom. The gap all but closes on the way. Its own record lists a doubt.", "r²SCAN+rVV10": -0.52, "HSE06-D3(BJ)": -0.69, "rev-vdW-DF2": -0.4, "RPBE": 0.28}, {"member": "NiO", "note": "O* + CCl₄ → O–CCl₃* + Cl*. The gap all but closes on the way. HSE06-D3(BJ) is less sure here. Its own record lists a doubt.", "r²SCAN+rVV10": -0.86, "HSE06-D3(BJ)": -0.74, "rev-vdW-DF2": -0.69, "RPBE": 0.4}], "agreement": {"margin": 0.03, "all methods but RPBE": {"on_each_member's_sign": {"agree": 2, "disagree": 0}, "on_each_pair's_order": {"agree": 1, "disagree": 0}}, "all methods": {"on_each_member's_sign": {"agree": 0, "disagree": 2}, "on_each_pair's_order": {"agree": 0, "disagree": 1}}, "HSE06-D3(BJ) against r²SCAN+rVV10": {"on_each_member's_sign": {"agree": 2, "disagree": 0}, "on_each_pair's_order": {"agree": 1, "disagree": 0}, "mean_difference": -0.025, "mean_absolute_difference_as_percent_of_the_mean_size": 21.0, "mean_absolute_difference_in_changes_between_members_as_percent_of_their_mean_size": 85.3}, "rev-vdW-DF2 against r²SCAN+rVV10": {"on_each_member's_sign": {"agree": 2, "disagree": 0}, "on_each_pair's_order": {"agree": 1, "disagree": 0}, "mean_difference": 0.145, "mean_absolute_difference_as_percent_of_the_mean_size": 21.0, "mean_absolute_difference_in_changes_between_members_as_percent_of_their_mean_size": 14.7}, "RPBE against r²SCAN+rVV10": {"on_each_member's_sign": {"agree": 0, "disagree": 2}, "on_each_pair's_order": {"agree": 0, "disagree": 1}, "mean_difference": 1.03, "mean_absolute_difference_as_percent_of_the_mean_size": 149.3, "mean_absolute_difference_in_changes_between_members_as_percent_of_their_mean_size": 135.3}}}]}